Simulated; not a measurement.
{"series": "Local modes of C_O–Sc_Hf in polar orthorhombic HfO₂, by charge", "what_changes": "the charge", "about": "These values are gathered from the members' own records, and the series may have further members that aren't given here. A pair of members is compared in the methods that have both. The methods disagree on it if two put it in opposite orders, each by more than any stated margin, and it's otherwise too close to tell if one is within that margin. Signs are counted likewise. A percentage is null where the mean size is within the margin. Agreement between methods doesn't show that they're right.", "quantities": [{"quantity": "the harmonic wavenumber of the highest local vibrational mode of the defect's light atoms and their neighbours, in cm⁻¹", "methods_and_checks": ["Plane-wave PAW DFT in VASP, by finite displacements, in cells of 64 to 224 sites. Each method relaxes the defect itself, on one fixed lattice. A mode counts as local only outside the host's phonon bands, so a defect with none may still vibrate faster than one whose mode lies in a gap between them. Another method's value is for the mode that is highest in r²SCAN, though it may not be that method's own highest. It's r²SCAN's value times their ratio, which may be from a smaller cell or fewer k-points. A small v is a vacancy. For modes of heavier atoms, r²SCAN passed a check against 45 measured lines in semiconductors, with none in an oxide. It found no mode for one. Its harmonic values of the rest were 2.0% off on average and 9% at worst, and its changes between defects in one host were 8% off, with the right sign in 269 of the 270 that were over 3%. HSE06 was about 2% off, and PBEsol and RPBE 3 to 4% too low."], "members": [{"member": "-1", "note": "In r²SCAN it lies 2% above the host's phonon bands, but so near them that the longest longitudinal optical waves, which the cell lacks, may reach it. The light atom with the largest share is C (58%), which is nearest to O at 1.55 Å and Hf at 2.16 Å. Its form may be metastable in r²SCAN.", "r²SCAN": 802.0, "HSE06": 852.0, "PBEsol": 822.0, "RPBE": 795.0}, {"member": "+2", "note": "In r²SCAN it lies 36% above the host's phonon bands. The light atom with the largest share is C (68%), which is nearest to O at 1.40 Å and O at 1.41 Å.", "r²SCAN": 1069.0, "HSE06": 1119.0, "PBEsol": 1072.0, "RPBE": 1055.0}, {"member": "+3", "note": "In r²SCAN it lies 66% above the host's phonon bands. The light atom with the largest share is C (64%), which is nearest to O at 1.31 Å and O at 1.33 Å.", "r²SCAN": 1302.0, "HSE06": 1367.0, "PBEsol": 1278.0, "RPBE": 1264.0}], "agreement": {"margin": 10.0, "all methods": {"on_each_member's_sign": {"agree": 3, "disagree": 0}, "on_each_pair's_order": {"agree": 3, "disagree": 0}}, "HSE06 against r²SCAN": {"on_each_member's_sign": {"agree": 3, "disagree": 0}, "on_each_pair's_order": {"agree": 3, "disagree": 0}, "mean_difference": 55.0, "mean_absolute_difference_as_percent_of_the_mean_size": 5.2, "mean_absolute_difference_in_changes_between_members_as_percent_of_their_mean_size": 3.0}, "PBEsol against r²SCAN": {"on_each_member's_sign": {"agree": 3, "disagree": 0}, "on_each_pair's_order": {"agree": 3, "disagree": 0}, "mean_difference": -0.333, "mean_absolute_difference_as_percent_of_the_mean_size": 1.5, "mean_absolute_difference_in_changes_between_members_as_percent_of_their_mean_size": 8.8}, "RPBE against r²SCAN": {"on_each_member's_sign": {"agree": 3, "disagree": 0}, "on_each_pair's_order": {"agree": 3, "disagree": 0}, "mean_difference": -19.7, "mean_absolute_difference_as_percent_of_the_mean_size": 1.9, "mean_absolute_difference_in_changes_between_members_as_percent_of_their_mean_size": 6.2}}}]}